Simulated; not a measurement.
{"series": "Local modes of an atom on a site of Ge in quartz-type GeO₂", "what_changes": "the atom, with its charge", "about": "These values are gathered from the members' own records, and the series may have further members that aren't given here. A pair of members is compared in the methods that have both. The methods disagree on it if two put it in opposite orders, each by more than any stated margin, and it's otherwise too close to tell if one is within that margin. Signs are counted likewise. A percentage is null where the mean size is within the margin. Agreement between methods doesn't show that they're right.", "quantities": [{"quantity": "the harmonic wavenumber of the highest local vibrational mode of the defect's light atoms and their neighbours, in cm⁻¹", "methods_and_checks": ["Plane-wave PAW DFT in VASP, by finite displacements, in cells of 64 to 224 sites. Each method relaxes the defect itself, on one fixed lattice. A mode counts as local only outside the host's phonon bands, so a defect with none may still vibrate faster than one whose mode lies in a gap between them. Another method's value is for the mode that is highest in r²SCAN, though it may not be that method's own highest. It's r²SCAN's value times their ratio, which may be from a smaller cell or fewer k-points. A small v is a vacancy. For modes of heavier atoms, r²SCAN passed a check against 45 measured lines in semiconductors, with none in an oxide. It found no mode for one. Its harmonic values of the rest were 2.0% off on average and 9% at worst, and its changes between defects in one host were 8% off, with the right sign in 269 of the 270 that were over 3%. HSE06 was about 2% off, and PBEsol and RPBE 3 to 4% too low."], "members": [{"member": "B_Ge(-1)", "note": "In r²SCAN it lies in the gap between the host's phonon bands, from 613 to 855 cm⁻¹. The light atom with the largest share is B (48%), which is nearest to O at 1.47 Å and O at 1.48 Å.", "r²SCAN": 799.0, "HSE06": 818.0, "PBEsol": 777.0, "RPBE": 768.0}, {"member": "Si_Ge(0)", "note": "In r²SCAN it lies 4% above the host's phonon bands, but so near them that the longest longitudinal optical waves, which the cell lacks, may reach it. The light atom with the largest share is Si (24%), which is nearest to O at 1.62 Å and O at 1.62 Å.", "r²SCAN": 1028.0, "HSE06": 1050.0, "PBEsol": 999.0, "RPBE": 978.0}, {"member": "P_Ge(+1)", "note": "In r²SCAN it lies 10% above the host's phonon bands. The light atom with the largest share is P (34%), which is nearest to O at 1.54 Å and O at 1.54 Å.", "r²SCAN": 1088.0, "HSE06": 1116.0, "PBEsol": 1058.0, "RPBE": 1032.0}], "agreement": {"margin": 10.0, "all methods": {"on_each_member's_sign": {"agree": 3, "disagree": 0}, "on_each_pair's_order": {"agree": 3, "disagree": 0}}, "HSE06 against r²SCAN": {"on_each_member's_sign": {"agree": 3, "disagree": 0}, "on_each_pair's_order": {"agree": 3, "disagree": 0}, "mean_difference": 23.0, "mean_absolute_difference_as_percent_of_the_mean_size": 2.4, "mean_absolute_difference_in_changes_between_members_as_percent_of_their_mean_size": 3.1}, "PBEsol against r²SCAN": {"on_each_member's_sign": {"agree": 3, "disagree": 0}, "on_each_pair's_order": {"agree": 3, "disagree": 0}, "mean_difference": -27.0, "mean_absolute_difference_as_percent_of_the_mean_size": 2.8, "mean_absolute_difference_in_changes_between_members_as_percent_of_their_mean_size": 2.8}, "RPBE against r²SCAN": {"on_each_member's_sign": {"agree": 3, "disagree": 0}, "on_each_pair's_order": {"agree": 3, "disagree": 0}, "mean_difference": -45.7, "mean_absolute_difference_as_percent_of_the_mean_size": 4.7, "mean_absolute_difference_in_changes_between_members_as_percent_of_their_mean_size": 8.7}}}]}